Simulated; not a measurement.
{"property": "wetting of a surface by a metal: the energies of its first pseudomorphic layers", "metal": "Rh", "substrate": "Ir(111)", "series": ["Whole layers on Ir(111), by the metal", "Whole layers of Rh, by the substrate"], "slab": "The slab was cut from the bulk crystal, and its lowest 2 atoms are held. Its cell has 8 atoms.", "method": "Plane-wave PAW DFT, with a dipole correction, a 18×18 k-mesh and 0.15 eV of Gaussian smearing, from which the energies are extrapolated to none. r²SCAN+rVV10 (cutoff 570 eV) chose the structures. PBEsol (420 eV), rev-vdW-DF2 (420 eV) and RPBE (420 eV) relaxed those again wherever they give a value, with no wider search. Each of these has its own lattice constant. In the DFT code each final energy had a search for lower electronic states with collinear spins, which doesn't try every magnetic order. There is no spin–orbit, zero-point or thermal term, and no vibrations were calculated. The free atom is in each method's lowest state, which needn't be the real atom's.", "search": "Each layer has one atom in the face's smallest cell. It was relaxed from each deep hollow of the best stack so far. Each method then relaxed the best again from a shifted start with no symmetry, while the other places may be saddles. The buried layer began as the first, with its atom and the substrate's top one swapped. The face's smallest cell allows nothing with a longer period, such as a slightly denser or looser layer, a dislocation, a ripple, or an alloy or antiferromagnetic order within a layer, any of which could lie lower. The clean face is unreconstructed too, which favours wetting where the real one reconstructs.", "definitions": "A layer's energy is the best stack's with it less the best without it, for each atom, over the unstrained bulk metal. If the first is negative, a whole layer is lower than large islands on this bare surface, so the metal wets it in equilibrium. If it's positive, this pseudomorphic layer alone doesn't wet.", "known_errors": "This method missed our own mark against measurements. In r²SCAN+rVV10 the first layer's sign gave the observed growth in 29 of 35 pairs, and wrongly said 'wets' in 1 and 'does not wet' in 5, while guessing that metals alone are wetted gets 29. Most of the latter misses are cobalt's. Real growth needn't be in equilibrium, and no nitride or carbide was among those pairs. On twelve of their own faces, metals' layers, which should be zero, were within 0.04 eV of it (about 1% of their cohesive energies). The smallest cell can hold a layer that isn't stable. Growing a stack layer by layer can miss a lower one. ", "layers'_energies_over_the_bulk_metal_eV": {"layer 1": {"r²SCAN+rVV10": -0.11, "PBEsol": -0.09, "rev-vdW-DF2": -0.1, "RPBE": -0.11}, "layer 2": {"r²SCAN+rVV10": -0.01, "PBEsol": 0.01, "rev-vdW-DF2": 0.0, "RPBE": 0.0}, "layer 3": {"r²SCAN+rVV10": 0.01, "PBEsol": 0.01, "rev-vdW-DF2": 0.01, "RPBE": 0.0}}, "agreement_on_the_sign": {"layer 1": "all 4 methods agree", "layer 2": "too close to tell, as a value is within 0.04 eV of zero", "layer 3": "too close to tell, as a value is within 0.04 eV of zero"}, "first_layer's_change_of_the_surface_energy_J_per_m2": {"r²SCAN+rVV10": -0.29, "PBEsol": -0.23, "rev-vdW-DF2": -0.24, "RPBE": -0.27}, "first_layer's_binding_against_free_atoms_eV": {"r²SCAN+rVV10": 5.9, "PBEsol": 6.77, "rev-vdW-DF2": 6.21, "RPBE": 5.1}, "first_layer_buried_under_the_substrate's_top_layer_over_lying_on_it_eV": {"r²SCAN+rVV10": 0.06, "PBEsol": 0.05, "rev-vdW-DF2": 0.05, "RPBE": 0.07}, "free_atom's_unpaired_electrons": {"r²SCAN+rVV10": 3.0, "PBEsol": 3.0, "rev-vdW-DF2": 3.0, "RPBE": 3.0}, "bulk_metal_cohesive_energy_eV": {"r²SCAN+rVV10": 5.79, "PBEsol": 6.68, "rev-vdW-DF2": 6.11, "RPBE": 4.99}, "in_r²SCAN+rVV10": {"surface_cell_ang": [[2.711, 0.0], [1.356, 2.348]], "bulk_metal": "fcc, with a = 3.788 Å", "principal_strains_of_the_layers_percent": {"against its own fcc (111)": [1.2, 1.2]}, "clean_slab": {"work_function_eV": 5.63}, "with 1 layer": {"neighbours_beneath_from_the_first_layer_up": ["3 Ir at 2.66 Å, and straight above Ir at a depth of 6.57 Å"], "top_layer's_other_places_over_this_one_eV": {"3 Ir at 2.68 Å, and straight above Ir at a depth of 4.37 Å": 0.09}, "bader_charges_from_the_first_layer_up_e": [-0.02], "Hirshfeld_moments_from_the_first_layer_up_muB": [0.22], "top_layer's_d_band_centre_within_-10_to_8_eV_of_the_Fermi_level_eV": -1.92, "work_function_eV": 5.15, "atoms_ang": ["Ir 1.356 0.783 2.000", "Ir 2.711 1.565 4.214", "Ir 0.000 0.000 6.408", "Ir 1.355 0.782 8.630", "Ir 2.710 1.565 10.845", "Ir -0.001 0.000 13.060", "Ir 1.355 0.782 15.285", "Ir 2.710 1.565 17.474", "Rh 4.066 2.347 19.629"]}, "with 2 layers": {"neighbours_beneath_from_the_first_layer_up": ["3 Ir at 2.68 Å, and straight above Ir at a depth of 6.61 Å", "3 Rh at 2.65 Å, and straight above Ir at a depth of 6.53 Å"], "top_layer's_other_places_over_this_one_eV": {"3 Rh at 2.67 Å, and straight above Ir at a depth of 4.35 Å": 0.06}, "bader_charges_from_the_first_layer_up_e": [0.09, -0.06], "Hirshfeld_moments_from_the_first_layer_up_muB": [0.18, 0.42], "top_layer's_d_band_centre_within_-10_to_8_eV_of_the_Fermi_level_eV": -1.83, "work_function_eV": 5.21, "atoms_ang": ["Ir 1.356 0.783 2.000", "Ir 2.711 1.565 4.214", "Ir 0.000 0.000 6.408", "Ir 1.356 0.783 8.630", "Ir 2.711 1.565 10.844", "Ir 0.000 0.000 13.059", "Ir 1.356 0.783 15.273", "Ir 2.712 1.566 17.487", "Rh 4.067 2.348 19.666", "Rh 5.423 3.131 21.807"]}, "with 3 layers": {"neighbours_beneath_from_the_first_layer_up": ["3 Ir at 2.70 Å, and straight above Ir at a depth of 6.62 Å", "3 Rh at 2.67 Å, and straight above Ir at a depth of 6.57 Å", "3 Rh at 2.64 Å, and straight above Ir at a depth of 6.50 Å"], "top_layer's_other_places_over_this_one_eV": {"3 Rh at 2.66 Å, and straight above Rh at a depth of 4.32 Å": 0.06}, "bader_charges_from_the_first_layer_up_e": [0.04, 0.05, -0.05], "Hirshfeld_moments_from_the_first_layer_up_muB": [-0.04, 0.15, 0.35], "top_layer's_d_band_centre_within_-10_to_8_eV_of_the_Fermi_level_eV": -1.87, "work_function_eV": 5.2, "atoms_ang": ["Ir 1.356 0.783 2.000", "Ir 2.711 1.565 4.214", "Ir 0.000 0.000 6.407", "Ir 1.355 0.782 8.630", "Ir 2.711 1.565 10.843", "Ir -0.001 0.000 13.058", "Ir 1.355 0.782 15.272", "Ir 2.710 1.565 17.477", "Rh 4.066 2.348 19.679", "Rh 5.421 3.130 21.846", "Rh 6.777 3.913 23.976"]}, "with the buried layer": {"top_atoms_ang": ["Ir -0.004 -0.002 13.061", "Ir 1.351 0.780 15.272", "Rh 2.706 1.563 17.463", "Ir 4.062 2.345 19.610"]}}, "run_times": ["r²SCAN+rVV10 relaxation of a bulk metal in the DFT code, 2 runs (1 atoms): 12 s each on 8 vCPUs (AMD EPYC).", "r²SCAN+rVV10 relaxation of a clean slab (8 atoms): 131 s on 16 vCPUs (AMD EPYC).", "r²SCAN+rVV10 relaxation of whole layers, with the search for lower states, in the DFT code, 8 runs (9 to 11 atoms): 267 to 859 s each on 8 vCPUs (AMD EPYC).", "r²SCAN+rVV10 relaxation of whole layers from a shifted start, with no symmetry, in the DFT code, 4 runs (9 to 11 atoms): 77 to 247 s each on 8 vCPUs (AMD EPYC).", "PBEsol relaxation of a bulk metal in the DFT code, 2 runs (1 atoms): 8 s each on 8 vCPUs (AMD EPYC).", "PBEsol relaxation of a clean slab (8 atoms): 6 s on 16 vCPUs (AMD EPYC).", "PBEsol relaxation of whole layers, with the search for lower states, in the DFT code, 4 runs (9 to 11 atoms): 83 to 251 s each on 8 vCPUs (AMD EPYC).", "PBEsol relaxation of whole layers from a shifted start, with no symmetry, in the DFT code, 4 runs (9 to 11 atoms): 33 to 89 s each on 8 vCPUs (AMD EPYC).", "rev-vdW-DF2 relaxation of a bulk metal in the DFT code, 2 runs (1 atoms): 7 to 8 s each on 8 vCPUs (AMD EPYC).", "rev-vdW-DF2 relaxation of a clean slab (8 atoms): 7 s on 16 vCPUs (AMD EPYC).", "rev-vdW-DF2 relaxation of whole layers, with the search for lower states, in the DFT code, 4 runs (9 to 11 atoms): 89 to 117 s each on 8 vCPUs (AMD EPYC).", "rev-vdW-DF2 relaxation of whole layers from a shifted start, with no symmetry, in the DFT code, 4 runs (9 to 11 atoms): 37 to 51 s each on 8 vCPUs (AMD EPYC).", "RPBE relaxation of a bulk metal in the DFT code, 2 runs (1 atoms): 8 to 9 s each on 8 vCPUs (AMD EPYC).", "RPBE relaxation of a clean slab (8 atoms): 6 s on 16 vCPUs (AMD EPYC).", "RPBE relaxation of whole layers, with the search for lower states, in the DFT code, 4 runs (9 to 11 atoms): 95 to 173 s each on 8 vCPUs (AMD EPYC).", "RPBE relaxation of whole layers from a shifted start, with no symmetry, in the DFT code, 4 runs (9 to 11 atoms): 35 to 65 s each on 8 vCPUs (AMD EPYC).", "r²SCAN+rVV10 single point of a clean slab, with the search for lower states, in the DFT code (8 atoms): 125 s on 16 vCPUs (AMD EPYC).", "r²SCAN+rVV10 states of a free atom in the DFT code (1 atoms): 56 s on 8 vCPUs (AMD EPYC).", "PBEsol single point of a clean slab, with the search for lower states, in the DFT code (8 atoms): 41 s on 16 vCPUs (AMD EPYC).", "PBEsol states of a free atom in the DFT code (1 atoms): 15 s on 8 vCPUs (AMD EPYC).", "rev-vdW-DF2 single point of a clean slab, with the search for lower states, in the DFT code (8 atoms): 41 s on 16 vCPUs (AMD EPYC).", "rev-vdW-DF2 states of a free atom in the DFT code (1 atoms): 26 s on 8 vCPUs (AMD EPYC).", "RPBE single point of a clean slab, with the search for lower states, in the DFT code (8 atoms): 38 s on 16 vCPUs (AMD EPYC).", "RPBE states of a free atom in the DFT code (1 atoms): 13 s on 8 vCPUs (AMD EPYC)."]}